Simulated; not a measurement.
{"series": "Pairs of Mg on a site of Ga with a defect on a site of O in β-Ga2O3, at the charge +1", "what_changes": "the partner", "about": "These values are gathered from the members' own records, and the series may have further members that aren't given here. A pair of members is compared in the methods that have both. The methods disagree on it if two put it in opposite orders, each by more than any stated margin, and it's otherwise too close to tell if one is within that margin. Signs are counted likewise. A percentage is null where the mean size is within the margin. Agreement between methods doesn't show that they're right.", "quantities": [{"quantity": "the relaxation volume with the Fermi level tied to the conduction band's edge, in Å³", "methods_and_checks": ["Plane-wave PAW DFT, from supercells' stresses, with each method on its own lattice. Against measurements, and as a share of their mean size, HSE06 missed the volumes of 12 dopants in Si, Ge, GaAs and diamond by 20% on average, the pressure shifts of 16 levels in Si, Ge, GaAs and InP by 19%, and the traceless dipoles of 6 defects in Si and diamond by 26%, with every clear sign right. Most of those levels' shifts are largely the band's own. No other host was checked, and so no oxide or nitride."], "members": [{"member": "Cl on a site of O", "HSE06": 20.9, "DD-r²SCAN": 20.6, "HSEsol": 20.1}, {"member": "F on a site of O", "HSE06": 12.3, "DD-r²SCAN": 11.9, "HSEsol": 11.6}, {"member": "S on a site of O", "HSE06": 19.8, "DD-r²SCAN": 19.3, "r²SCAN": 19.4}, {"member": "a vacancy of O", "HSE06": 14.6, "DD-r²SCAN": 14.0, "r²SCAN": 13.8}], "agreement": {"margin": 0.7, "all methods": {"on_each_member's_sign": {"agree": 4, "disagree": 0}, "on_each_pair's_order": {"agree": 6, "disagree": 0}}, "DD-r²SCAN against HSE06": {"on_each_member's_sign": {"agree": 4, "disagree": 0}, "on_each_pair's_order": {"agree": 6, "disagree": 0}, "mean_difference": -0.45, "mean_absolute_difference_as_percent_of_the_mean_size": 2.7, "mean_absolute_difference_in_changes_between_members_as_percent_of_their_mean_size": 3.2}, "HSEsol against HSE06": {"on_each_member's_sign": {"agree": 2, "disagree": 0}, "on_each_pair's_order": {"agree": 1, "disagree": 0}, "mean_difference": -0.75, "mean_absolute_difference_as_percent_of_the_mean_size": 4.5, "mean_absolute_difference_in_changes_between_members_as_percent_of_their_mean_size": 1.2}, "r²SCAN against HSE06": {"on_each_member's_sign": {"agree": 2, "disagree": 0}, "on_each_pair's_order": {"agree": 1, "disagree": 0}, "mean_difference": -0.6, "mean_absolute_difference_as_percent_of_the_mean_size": 3.5, "mean_absolute_difference_in_changes_between_members_as_percent_of_their_mean_size": 7.7}}}]}